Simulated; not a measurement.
{"material": "P6₃/mmc C(0001) on R-3m BaNiF₆(11-20)", "family": "metals on semiconductors and insulators", "design": {"substrate": "BaNiF6", "film": "C P6_3/mmc", "fit": 1}, "method": "One abrupt interface between two stoichiometric slabs in vacuum, at 0 K, with the film strained to the substrate. Indices are on the axes of each space group's standard setting. Each crystal was relaxed beforehand in r²SCAN+rVV10 in VASP. The learned potential PET-MAD ranked its faces and endings, and with D3 chose the arrangement, and but for magnetic metals and some other magnets set the film's thinning and inner displacements and each slab's far face, which DFT holds as they are. r²SCAN+rVV10 in our DFT code (PAW, 480 eV, dipole correction) relaxed up to 6 Å on each side of the interface, and the same atoms of each slab alone, for up to three pairs of endings. The values are those of the pair with the highest work of separation less the cost of its two cuts, which is the potential's less what the bare slabs gain in DFT. Band edges are those of the unstrained bulk crystals in HSE06, plus any spin–orbit shift from r²SCAN in VASP, lined up by the atoms' potentials in each slab's middle, and followed to the interface along any field there.", "check_against_measurements": {"summary": "The barriers were compared with published measurements on 249 pairs, whatever face was measured and with a pair's two barriers related by its measured gap, and were 0.45 eV off for electrons and 0.53 for holes (root mean square), with the largest misses on wide gaps. Their differences between two substrates under one metal beat predicting none, though for electrons only narrowly without the gaps of over 5 eV, but those between two metals on one substrate didn't: they were 0.44 eV off against 0.38, though 70% of those measured at 0.2 eV or more had the right sign. The works were compared with those of 62 pairs, mostly from liquid drops on ceramics or glass and then raised by 28% (the median by which the solid metals' calculated surface energies exceed their liquids' measured surface tensions), and were 0.76 J/m² too high on average, most of all on nitrides, SiC and diamond, and their differences were worse than predicting none (1.04 against 0.54 J/m²). The dipole is unchecked. Where two metals' barriers were calculated to differ by 0.65 eV or more, the measured difference was typically a third of that, so a ranking of metals is the calculation's, and may not hold in real contacts. The 25 electron barriers that were calculated at 0.6 eV or less, with 1.5 eV or more for holes, were 0.5 eV too low on average. About a fifth of the library was added after this comparison: most of its magnets, ordered alloys and semimetals, every crystal of over 24 atoms, and those with Pr, Nd or a noble gas. Eleven electron barriers with those metals, seven of them Cr's, were then 0.77 eV off, or 0.43 without Cr on BN, which was 2.2 eV too low. Three more were stopped unfinished.", "properties": {"electron barrier": {"bar": "missed, with an error in a change of substrate of 0.63 eV, against a bar of 0.40 and 1.31 for predicting no change", "least_change_taken_as_resolved": "0.65 eV"}, "hole barrier": {"bar": "missed, with an error in a change of substrate of 0.80 eV, against a bar of 0.40 and 1.71 for predicting no change", "least_change_taken_as_resolved": "0.8 eV"}}, "failed": {"a barrier's change between two metals on one substrate": "an error of 0.44 eV, against a bar of 0.40 and 0.38 for predicting no change", "work of separation": "an error in a change of 1.04 J/m², against a bar of 0.45 and 0.54 for predicting no change"}}, "known_limit": "Against measurements of liquid metals on crystals with a gap, this method's works of separation did worse than predicting no change. They are those of ideal, clean faces, and can be many times the measured ones, above all on diamond, SiC and nitrides.", "warnings": ["Nothing tests how far the two crystals would react in time, or whether this interface could be grown. Other faces, endings or oxygen contents can give very different values."], "caution": "Some of these results are doubtful; see the notes after them.", "substrate": {"formula": "BaNiF6", "space_group": "R-3m", "lattice_lengths_A": [7.248, 7.248, 6.913], "face": "(11-20)", "cells_in_the_ending": 1, "outer_planes_before_relaxing": "F₂, BaNiF₂ at 1.2 Å, F₂ at 2.5 Å", "on_the_relaxed_bare_face": "each element's outermost atom lies at a depth of 0.0 Å for F, 1.2 Å for Ni and 1.4 Å for Ba", "hse06_gap_eV": 3.98, "r2scan_rvv10_gap_without_spin_orbit_coupling_eV": 2.13, "spin_orbit_coupling_included": true, "bare_ionisation_energy_eV": 10.59, "bare_electron_affinity_eV": 6.61}, "film": {"formula": "C", "space_group": "P6_3/mmc", "lattice_lengths_A": [2.456, 2.456, 6.64], "face": "(0001)", "cells_in_the_ending": 1, "outer_planes_before_relaxing": "C₂, C₂ at 3.3 Å", "note": "The lattice lengths are the unstrained crystal's, and the bare levels the strained film's.", "bare_work_function_eV": 4.06}, "fit": "18 cells of C(0001) on 3 of BaNiF₆(11-20), with [5-4-10] along [1-102], in 86.8 Å² and 264 atoms; the film is strained by −3.1% and −4.8% in the plane and −2.1% along its normal", "values": {"electron_barrier_eV": 0.53, "hole_barrier_eV": 3.45, "work_of_separation_J_per_m2": 0.37, "shortest_distance_across_A": 2.68, "interface_dipole_eV": -3.08}, "standard_errors": {"electron_barrier_eV": 0.2, "hole_barrier_eV": 0.2, "interface_dipole_eV": 0.2}, "definitions": {"electron_barrier_eV": "The substrate's conduction edge less the Fermi level.", "hole_barrier_eV": "The Fermi level less the substrate's valence edge.", "work_of_separation_J_per_m2": "The energy to part the interface into two relaxed slabs, with the film still strained.", "shortest_distance_across_A": "The shortest distance between an atom of the substrate and one of the film.", "interface_dipole_eV": "How far joining raises the film's levels against the substrate's, from where a common vacuum level puts them.", "standard_errors": "Rough allowances for tied endings, a field in a slab, charge in r²SCAN's bands or a semimetal's gap on the k-mesh. They aren't statistical, and leave out the method's own error."}, "search": ["the learned potential PET-MAD, with D3's dispersion, relaxed 32 placings, and has a work of separation of 0.55 J/m² for this one", "BaNiF₆ ends, before relaxing and in one cell of its face, in F₂, BaNiF₂ at 1.2 Å, F₂ at 2.5 Å", "C ends, before relaxing and in one cell of its face, in C₂, C₂ at 3.3 Å"], "other_endings": [], "bonding": "shortest distance across 2.68 Å (C–F, the film's atom first); contacts within 1.17 times their covalent radii and 0.7 Å of both atoms' shortest: none", "structure": {"cell_A": [[-1.442, 6.056, 0.0], [-12.889, -6.056, 0.0], [0.0, 0.0, 44.8]], "symbols": "F F Ba Ni F F F F F F Ba Ni F F F F F F Ba Ni F F F F F F Ba Ni F F F F F F Ba Ni F F F F F F Ba Ni F F F F F F Ba Ni F F F F F F Ba Ni F F F F F F Ba Ni F F F F F F Ba Ni F F F F F F Ba Ni F F F F F F Ba Ni F F F F F F Ba Ni F F F F F F Ba Ni F F F F F F Ba Ni F F F F C C C C C C C C C C C C C C C C C C C C C C C C C C C C C C C C C C C C C C C C C C C C C C C C C C C C C C C C C C C C C C C C C C C C C C C C C C C C C C C C C C C C C C C C C C C C C C C C C C C C C C C C C C C C C C C C C C C C C C C C C C C C C C C C C C C C C C C C C C C C C C C C", "substrate_atoms": 120, "positions_from_the_learned_potential_A": [[-5.35, -2.38, 6.73], [-9.02, 2.41, 6.76], [-9.55, 0.01, 8.11], [-6.44, -3.02, 7.96], [-7.11, 1.43, 7.92], [-7.22, -1.41, 7.96], [-8.99, 2.43, 9.25], [-5.31, -2.43, 9.22], [-6.05, 0.59, 10.45], [-8.3, -0.57, 10.46], [-8.83, -3.02, 11.66], [-7.17, 0.0, 11.7], [-6.42, -1.61, 11.68], [-7.91, 1.62, 11.7], [-8.3, -0.58, 12.93], [-6.03, 0.58, 12.93], [-5.31, -2.44, 14.08], [-9.02, 2.44, 14.08], [-9.55, -0.0, 15.32], [-7.89, 3.03, 15.32], [-7.15, 1.41, 15.32], [-7.19, -1.41, 15.32], [-9.02, 2.44, 16.56], [-5.31, -2.44, 16.56], [-6.03, 0.58, 17.7], [-8.3, -0.58, 17.7], [-8.83, -3.04, 18.89], [-7.15, -0.01, 18.94], [-6.4, -1.62, 18.95], [-7.91, 1.6, 18.99], [-8.27, -0.63, 20.2], [-6.03, 0.58, 20.21], [-5.39, -2.41, 21.58], [-9.04, 2.47, 21.56], [-9.55, -0.0, 22.38], [-6.48, -3.03, 22.86], [-7.11, 1.42, 22.82], [-7.28, -1.42, 22.92], [-9.02, 2.31, 24.08], [-5.38, -2.4, 24.11], [-2.02, 3.67, 6.73], [-4.24, 2.41, 6.76], [-4.78, 0.01, 8.11], [-3.11, 3.03, 7.96], [-2.33, 1.43, 7.92], [-3.89, 4.64, 7.96], [-4.21, 2.43, 9.25], [-1.97, 3.63, 9.22], [-1.27, 0.59, 10.45], [-3.52, -0.57, 10.46], [-5.5, 3.03, 11.66], [-2.39, 0.0, 11.7], [-3.09, 4.45, 11.68], [-3.13, 1.62, 11.7], [-3.53, -0.58, 12.93], [-1.25, 0.58, 12.93], [-1.97, 3.61, 14.08], [-4.25, 2.44, 14.08], [-4.78, -0.0, 15.32], [-3.11, 3.03, 15.32], [-2.37, 1.41, 15.32], [-3.85, 4.65, 15.32], [-4.25, 2.44, 16.56], [-1.97, 3.61, 16.56], [-1.25, 0.58, 17.7], [-3.53, -0.58, 17.7], [-5.49, 3.02, 18.92], [-2.4, 0.01, 18.94], [-3.08, 4.45, 18.97], [-3.15, 1.62, 18.96], [-3.51, -0.6, 20.21], [-1.28, 0.62, 20.19], [-2.06, 3.61, 21.49], [-4.26, 2.42, 21.57], [-4.79, -0.0, 22.5], [-3.12, 3.04, 22.81], [-2.31, 1.43, 22.82], [-3.92, 4.65, 22.84], [-4.16, 2.38, 24.1], [-1.98, 3.73, 24.0], [-10.13, -2.38, 6.73], [-12.35, -3.64, 6.76], [-12.89, -6.05, 8.11], [-11.22, -3.02, 7.96], [-10.44, -4.63, 7.92], [-12.0, -1.41, 7.96], [-12.33, -3.63, 9.25], [-10.08, -2.43, 9.22], [-10.82, 0.59, 10.45], [-13.08, -0.57, 10.46], [-0.72, 3.03, 11.66], [-11.94, 0.0, 11.7], [-11.2, -1.61, 11.68], [-11.25, -4.44, 11.7], [-13.08, -0.58, 12.93], [-10.81, 0.58, 12.93], [-10.08, -2.44, 14.08], [-12.36, -3.61, 14.08], [-14.33, -0.0, 15.32], [-11.22, -3.03, 15.32], [-10.48, -4.65, 15.32], [-11.96, -1.41, 15.32], [-12.36, -3.61, 16.56], [-10.08, -2.44, 16.56], [-10.81, 0.58, 17.7], [-13.08, -0.58, 17.7], [-0.72, 3.03, 18.88], [-11.94, -0.01, 18.93], [-11.18, -1.62, 18.92], [-11.24, -4.45, 18.98], [-13.05, -0.62, 20.19], [-10.79, 0.58, 20.17], [-10.16, -2.41, 21.32], [-12.39, -3.6, 21.33], [-0.03, -0.01, 22.35], [-11.25, -3.04, 22.58], [-10.46, -4.65, 22.59], [-12.02, -1.42, 22.73], [-12.35, -3.72, 23.81], [-10.09, -2.44, 23.79], [-9.35, -3.69, 38.07], [-9.91, -2.45, 38.06], [-9.33, -3.7, 34.51], [-10.69, -3.59, 34.51], [-9.22, -3.75, 30.06], [-9.78, -2.51, 29.98], [-9.63, -3.68, 26.33], [-11.01, -3.58, 26.19], [-11.5, -4.7, 38.07], [-12.06, -3.46, 38.06], [-11.48, -4.71, 34.51], [-12.83, -4.6, 34.51], [-11.41, -4.78, 29.75], [-11.96, -3.53, 29.77], [-11.83, -4.71, 26.2], [-13.2, -4.61, 26.43], [-11.27, -2.34, 38.07], [-11.82, -1.1, 38.06], [-11.24, -2.35, 34.51], [-12.6, -2.25, 34.51], [-11.15, -2.41, 29.75], [-11.72, -1.17, 29.74], [-11.58, -2.34, 26.17], [-12.96, -2.25, 26.26], [-11.03, 0.01, 38.07], [-11.59, 1.25, 38.06], [-11.01, 0.0, 34.51], [-12.36, 0.11, 34.51], [-10.9, -0.06, 29.87], [-11.46, 1.19, 29.81], [-11.31, 0.02, 26.16], [-12.7, 0.11, 26.14], [-0.76, 0.35, 38.07], [-1.32, 1.59, 38.06], [-0.74, 0.34, 34.51], [-2.09, 0.44, 34.51], [-0.67, 0.27, 30.29], [-1.22, 1.51, 30.38], [-1.09, 0.34, 26.72], [-2.41, 0.46, 27.18], [-13.41, -3.35, 38.07], [-1.08, 3.94, 38.06], [-13.39, -3.36, 34.51], [-1.86, 2.8, 34.51], [-13.33, -3.44, 30.03], [-1.0, 3.86, 30.11], [-0.86, 2.69, 26.5], [-2.18, 2.81, 26.91], [-13.18, -1.0, 38.07], [-13.74, 0.24, 38.06], [-13.16, -1.01, 34.51], [-1.62, 5.15, 34.51], [-13.11, -1.08, 29.85], [-13.67, 0.16, 29.9], [-13.52, -1.0, 26.28], [-1.98, 5.16, 26.62], [-2.91, -0.66, 38.07], [-3.47, 0.58, 38.06], [-2.88, -0.67, 34.51], [-4.24, -0.56, 34.51], [-2.75, -0.73, 31.06], [-3.32, 0.52, 31.12], [-3.18, -0.65, 27.48], [-4.56, -0.55, 27.68], [-2.67, 1.69, 38.07], [-3.23, 2.93, 38.06], [-2.65, 1.68, 34.51], [-4.01, 1.79, 34.51], [-2.53, 1.63, 30.82], [-3.09, 2.86, 30.91], [-2.95, 1.7, 27.26], [-4.3, 1.81, 27.59], [-2.44, 4.05, 38.07], [-3.0, 5.29, 38.06], [-2.41, 4.04, 34.51], [-3.77, 4.14, 34.51], [-2.32, 3.97, 30.56], [-2.87, 5.21, 30.65], [-2.74, 4.05, 26.99], [-4.06, 4.16, 27.4], [-5.06, -1.67, 38.07], [-5.61, -0.43, 38.06], [-5.03, -1.68, 34.51], [-6.39, -1.57, 34.51], [-4.95, -1.75, 31.31], [-5.52, -0.51, 31.3], [-5.39, -1.67, 27.66], [-6.76, -1.56, 27.37], [-4.82, 0.69, 38.07], [-5.38, 1.92, 38.06], [-4.8, 0.67, 34.51], [-6.15, 0.78, 34.51], [-4.69, 0.62, 31.31], [-5.27, 1.86, 31.31], [-5.13, 0.69, 27.69], [-6.52, 0.79, 27.56], [-4.59, 3.04, 38.07], [-5.14, 4.28, 38.06], [-4.56, 3.03, 34.51], [-5.92, 3.14, 34.51], [-4.44, 2.97, 31.22], [-5.01, 4.21, 31.26], [-4.87, 3.05, 27.63], [-6.26, 3.14, 27.67], [-7.21, -2.68, 38.07], [-7.76, -1.44, 38.06], [-7.18, -2.69, 34.51], [-8.54, -2.58, 34.51], [-7.13, -2.77, 30.86], [-7.68, -1.52, 30.76], [-7.53, -2.67, 27.03], [-8.84, -2.56, 26.6], [-6.97, -0.32, 38.07], [-7.53, 0.92, 38.06], [-6.95, -0.34, 34.51], [-8.3, -0.23, 34.51], [-6.9, -0.41, 31.08], [-7.46, 0.84, 31.01], [-7.31, -0.32, 27.28], [-8.62, -0.21, 26.83], [-6.74, 2.03, 38.07], [-7.29, 3.27, 38.06], [-6.71, 2.02, 34.51], [-8.07, 2.13, 34.51], [-6.66, 1.96, 31.24], [-7.23, 3.2, 31.19], [-7.08, 2.03, 27.5], [-8.41, 2.14, 27.1], [-9.12, -1.33, 38.07], [-9.68, -0.09, 38.06], [-9.09, -1.35, 34.51], [-10.45, -1.24, 34.51], [-9.0, -1.4, 30.32], [-9.55, -0.15, 30.22], [-9.39, -1.32, 26.51], [-10.75, -1.23, 26.22], [-8.88, 1.02, 38.07], [-9.44, 2.26, 38.06], [-8.86, 1.01, 34.51], [-10.21, 1.12, 34.51], [-8.78, 0.94, 30.6], [-9.35, 2.19, 30.5], [-9.17, 1.04, 26.73], [-10.5, 1.14, 26.35]], "relaxed_positions_A": [[-5.35, -2.38, 6.73], [-9.02, 2.41, 6.76], [-9.55, 0.01, 8.11], [-6.44, -3.02, 7.96], [-7.11, 1.43, 7.92], [-7.22, -1.41, 7.96], [-8.99, 2.43, 9.25], [-5.31, -2.43, 9.22], [-6.05, 0.59, 10.45], [-8.3, -0.57, 10.46], [-8.83, -3.02, 11.66], [-7.17, 0.0, 11.7], [-6.42, -1.61, 11.68], [-7.91, 1.62, 11.7], [-8.3, -0.58, 12.93], [-6.03, 0.58, 12.93], [-5.31, -2.44, 14.08], [-9.02, 2.44, 14.08], [-9.55, 0.0, 15.32], [-7.89, 3.03, 15.32], [-7.15, 1.41, 15.32], [-7.19, -1.41, 15.32], [-9.02, 2.44, 16.56], [-5.31, -2.44, 16.56], [-6.03, 0.58, 17.7], [-8.3, -0.58, 17.7], [-8.82, -3.03, 18.94], [-7.16, -0.0, 18.94], [-6.41, -1.62, 18.95], [-7.91, 1.61, 18.97], [-8.28, -0.61, 20.19], [-6.03, 0.59, 20.2], [-5.34, -2.41, 21.51], [-9.01, 2.45, 21.49], [-9.55, 0.0, 22.42], [-6.46, -3.02, 22.77], [-7.1, 1.42, 22.77], [-7.25, -1.41, 22.81], [-9.0, 2.35, 23.99], [-5.37, -2.4, 24.02], [-2.02, 3.67, 6.73], [-4.24, 2.41, 6.76], [-4.78, 0.01, 8.11], [-3.11, 3.03, 7.96], [-2.33, 1.43, 7.92], [-3.89, 4.64, 7.96], [-4.21, 2.43, 9.25], [-1.97, 3.63, 9.22], [-1.27, 0.59, 10.45], [-3.52, -0.57, 10.46], [-5.5, 3.03, 11.66], [-2.39, 0.0, 11.7], [-3.09, 4.45, 11.68], [-3.13, 1.62, 11.7], [-3.53, -0.58, 12.93], [-1.25, 0.58, 12.93], [-1.97, 3.61, 14.08], [-4.25, 2.44, 14.08], [-4.78, 0.0, 15.32], [-3.11, 3.03, 15.32], [-2.37, 1.41, 15.32], [-3.85, 4.65, 15.32], [-4.25, 2.44, 16.56], [-1.97, 3.61, 16.56], [-1.25, 0.58, 17.7], [-3.53, -0.58, 17.7], [-5.5, 3.03, 18.97], [-2.4, 0.0, 18.94], [-3.09, 4.45, 18.96], [-3.15, 1.62, 18.95], [-3.52, -0.59, 20.2], [-1.27, 0.6, 20.18], [-2.03, 3.62, 21.45], [-4.26, 2.42, 21.51], [-4.78, 0.0, 22.49], [-3.12, 3.03, 22.75], [-2.32, 1.42, 22.77], [-3.91, 4.65, 22.78], [-4.18, 2.4, 24.02], [-1.99, 3.71, 23.94], [-10.13, -2.38, 6.73], [-12.35, -3.64, 6.76], [-12.89, -6.05, 8.11], [-11.22, -3.02, 7.96], [-10.44, -4.63, 7.92], [-12.0, -1.41, 7.96], [-12.33, -3.63, 9.25], [-10.08, -2.43, 9.22], [-10.82, 0.59, 10.45], [-13.08, -0.57, 10.46], [-0.72, 3.03, 11.66], [-11.94, 0.0, 11.7], [-11.2, -1.61, 11.68], [-11.25, -4.44, 11.7], [-13.08, -0.58, 12.93], [-10.81, 0.58, 12.93], [-10.08, -2.44, 14.08], [-12.36, -3.61, 14.08], [-14.33, 0.0, 15.32], [-11.22, -3.03, 15.32], [-10.48, -4.65, 15.32], [-11.96, -1.41, 15.32], [-12.36, -3.61, 16.56], [-10.08, -2.44, 16.56], [-10.81, 0.58, 17.7], [-13.08, -0.58, 17.7], [-0.73, 3.03, 18.93], [-11.94, -0.0, 18.93], [-11.2, -1.61, 18.93], [-11.24, -4.45, 18.93], [-13.08, -0.6, 20.17], [-10.8, 0.59, 20.17], [-10.1, -2.42, 21.3], [-12.36, -3.61, 21.29], [-0.01, 0.0, 22.41], [-11.23, -3.02, 22.54], [-10.45, -4.65, 22.6], [-12.01, -1.39, 22.61], [-12.38, -3.66, 23.73], [-10.08, -2.4, 23.75], [-9.29, -3.74, 37.67], [-9.85, -2.5, 37.67], [-9.27, -3.75, 34.11], [-10.62, -3.64, 34.11], [-9.16, -3.76, 29.86], [-9.72, -2.51, 29.78], [-9.69, -3.65, 26.27], [-11.07, -3.55, 26.14], [-11.44, -4.75, 37.67], [-12.0, -3.51, 37.67], [-11.41, -4.76, 34.11], [-12.77, -4.65, 34.11], [-11.34, -4.78, 29.52], [-11.91, -3.54, 29.55], [-11.89, -4.67, 26.16], [-13.26, -4.57, 26.4], [-11.2, -2.39, 37.67], [-11.76, -1.15, 37.67], [-11.18, -2.4, 34.11], [-12.53, -2.3, 34.11], [-11.08, -2.41, 29.54], [-11.66, -1.18, 29.52], [-11.64, -2.31, 26.13], [-13.02, -2.22, 26.22], [-10.97, -0.04, 37.67], [-11.52, 1.2, 37.67], [-10.94, -0.05, 34.11], [-12.3, 0.06, 34.11], [-10.83, -0.06, 29.65], [-11.4, 1.18, 29.6], [-11.38, 0.05, 26.11], [-12.77, 0.14, 26.09], [-0.7, 0.3, 37.67], [-1.25, 1.54, 37.67], [-0.67, 0.29, 34.11], [-2.03, 0.39, 34.11], [-0.61, 0.27, 30.05], [-1.16, 1.52, 30.15], [-1.16, 0.37, 26.71], [-2.47, 0.48, 27.16], [-13.35, -3.4, 37.67], [-1.02, 3.89, 37.67], [-13.33, -3.41, 34.11], [-1.79, 2.75, 34.11], [-13.27, -3.43, 29.81], [-0.95, 3.86, 29.89], [-0.93, 2.72, 26.48], [-2.25, 2.84, 26.89], [-13.12, -1.05, 37.67], [-13.67, 0.19, 37.67], [-13.09, -1.06, 34.11], [-1.56, 5.1, 34.11], [-13.04, -1.08, 29.62], [-13.61, 0.16, 29.68], [-13.59, -0.98, 26.25], [-2.04, 5.19, 26.61], [-2.85, -0.71, 37.67], [-3.4, 0.53, 37.67], [-2.82, -0.72, 34.11], [-4.18, -0.61, 34.11], [-2.71, -0.73, 30.8], [-3.27, 0.51, 30.86], [-3.25, -0.63, 27.46], [-4.63, -0.53, 27.66], [-2.61, 1.65, 37.67], [-3.17, 2.88, 37.67], [-2.59, 1.63, 34.11], [-3.94, 1.74, 34.11], [-2.48, 1.62, 30.58], [-3.04, 2.87, 30.66], [-3.02, 1.73, 27.25], [-4.37, 1.84, 27.58], [-2.38, 4.0, 37.67], [-2.93, 5.24, 37.67], [-2.35, 3.99, 34.11], [-3.71, 4.1, 34.11], [-2.26, 3.97, 30.32], [-2.82, 5.22, 30.42], [-2.81, 4.08, 26.97], [-4.13, 4.19, 27.39], [-4.99, -1.72, 37.67], [-5.55, -0.48, 37.67], [-4.97, -1.73, 34.11], [-6.33, -1.62, 34.11], [-4.9, -1.75, 31.05], [-5.47, -0.51, 31.03], [-5.45, -1.65, 27.61], [-6.81, -1.55, 27.32], [-4.76, 0.64, 37.67], [-5.32, 1.87, 37.67], [-4.73, 0.62, 34.11], [-6.09, 0.73, 34.11], [-4.64, 0.61, 31.04], [-5.22, 1.85, 31.05], [-5.19, 0.71, 27.67], [-6.57, 0.81, 27.52], [-4.52, 2.99, 37.67], [-5.08, 4.23, 37.67], [-4.5, 2.98, 34.11], [-5.86, 3.09, 34.11], [-4.39, 2.97, 30.95], [-4.96, 4.21, 30.99], [-4.94, 3.08, 27.61], [-6.32, 3.17, 27.64], [-7.14, -2.73, 37.67], [-7.7, -1.49, 37.67], [-7.12, -2.74, 34.11], [-8.47, -2.63, 34.11], [-7.08, -2.77, 30.63], [-7.63, -1.52, 30.55], [-7.58, -2.65, 26.97], [-8.89, -2.54, 26.54], [-6.91, -0.37, 37.67], [-7.46, 0.87, 37.67], [-6.88, -0.39, 34.11], [-8.24, -0.28, 34.11], [-6.84, -0.41, 30.84], [-7.4, 0.83, 30.78], [-7.36, -0.3, 27.23], [-8.68, -0.19, 26.78], [-6.67, 1.98, 37.67], [-7.23, 3.22, 37.67], [-6.65, 1.97, 34.11], [-8.0, 2.08, 34.11], [-6.6, 1.95, 30.98], [-7.17, 3.19, 30.94], [-7.14, 2.05, 27.46], [-8.46, 2.16, 27.06], [-9.06, -1.38, 37.67], [-9.61, -0.14, 37.67], [-9.03, -1.39, 34.11], [-10.39, -1.29, 34.11], [-8.94, -1.41, 30.11], [-9.5, -0.16, 30.02], [-9.45, -1.3, 26.45], [-10.81, -1.19, 26.17], [-8.82, 0.97, 37.67], [-9.38, 2.21, 37.67], [-8.8, 0.96, 34.11], [-10.15, 1.07, 34.11], [-8.73, 0.94, 30.38], [-9.29, 2.18, 30.29], [-9.23, 1.06, 26.68], [-10.56, 1.17, 26.3]], "largest_force_eV_per_A": 0.224}, "notes_on_the_results": {"warnings": ["The Fermi level has reached r²SCAN's own conduction band, whose carriers hold it back, so the barriers are less sure. The edges are read just behind the relaxed atoms.", "C has few states at its Fermi level, which its faces, strain or doping can therefore move, and it's calculated without spin–orbit coupling. On this k-mesh its slab shows a gap of 0.25 eV, within which that level is unsure, and the standard errors allow half of it.", "The joined cell has rearranged, moving an atom of C in C by 1.4 Å, and another search could end elsewhere.", "Alone, the slab of C has rearranged, moving an atom of C by 1.4 Å, much as in the joined cell. Its bare levels are that slab's, and the work is measured against it."]}, "run_times": ["structure search with the learned potential PET-MAD and D3 (264 atoms): 1,356 s on 16 vCPUs (AMD EPYC).", "r²SCAN+rVV10 potentials and edges of a bulk crystal in our DFT code (8 atoms): 6 s on 16 vCPUs (AMD EPYC).", "HSE06 band edges of a bulk crystal in our DFT code (8 atoms): 9 s on 16 vCPUs (AMD EPYC).", "r²SCAN+rVV10 relaxation of a slab in our DFT code, 5 runs (120 to 264 atoms): 130 to 3,859 s each on 16 vCPUs (AMD EPYC).", "r²SCAN+rVV10 single point of a slab in our DFT code (264 atoms): 774 s on 60 vCPUs (Intel Xeon).", "r²SCAN+rVV10 single point of a slab in our DFT code, 2 runs (120 to 144 atoms): 110 to 250 s each on 16 vCPUs (AMD EPYC)."]}